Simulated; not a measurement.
{"reaction": "CoCl2 + CH3 → CoCl + CH3Cl", "what": "Abstraction in the gas: CH3 takes Cl from Co.", "about": "One reaction of two uncharged molecules in the gas. The first is a precursor for atomic layer or chemical vapour deposition, a fragment of one or the product of its earlier exchanges, and the other a co-reactant, etchant, by-product or radical that it may meet. Such reactions run where doses overlap, and are only analogues of those on a surface. The reaction was listed by rule, so the same pair may react faster in another way, and its molecules may never have been made. Each is taken as a monomer, though some, such as BH3 and many of Al's, dimerise. Formulas show which atoms are joined, and no multiple bonds.", "method": {"program": "PySCF 2.15.1, in Gaussian basis sets with density fitting. Elements beyond Kr have scalar-relativistic core potentials, and lighter ones no relativity.", "search": "The learned potential OrbMol-v2 searched each molecule's shapes, conformers and spins. It sought the path from random guesses with the bonds half made, and by drawing the free molecules together, and followed each saddle down on both sides. Isomers of one complex are taken to interconvert freely.", "structures": "The lowest few forms of each molecule and the lowest path's saddles were relaxed in ωB97X-D3(BJ), in def2-TZVP with def2-SVP on C and H. So were that path's intermediates, and the reactants' complex and the deepest one where the potential binds them by over 34 kJ/mol, in one whole spin. That functional also gave the harmonic vibrations (by finite differences), the dipoles, the Mayer bond orders and the Hirshfeld charges, whose free atoms are spherical, spin-restricted Hartree–Fock ones.", "energies": "Single points on those structures in def2-TZVPD, with no counterpoise correction. ωB97M-V is the main method, and each molecule has the spin that is lowest in it. Open shells are unrestricted, and so is a singlet saddle, pair's complex or molecule with a partly filled d shell, where ωB97X-D3(BJ) finds that lower. Those states were tested for stability only in that functional, from which the others start. The d⁰ molecules of Cr, Ru and Os were tested too, unless a doubt says otherwise, but are taken as open shells only where all four functionals prefer that by 8 kJ/mol or more, since exact exchange favours it. Other singlet molecules are restricted and untested. r²SCAN has no exact exchange, and usually puts barriers too low. Spin–orbit coupling is left out, but for the levels of free O, OH and halogen atoms, which are from separate first-order PBE0 runs in our DFT code.", "CCSD(T)": "On restricted Hartree–Fock orbitals with a frozen core, in def2-TZVPP, plus MP2's change on going to def2-QZVPP. It isn't extrapolated to a complete basis. Transition metals' outer s and p shells, and the d shells of Ga to Br and In to I, are correlated in these valence bases with no counterpoise correction, which overbinds their saddles and complexes (by up to 26 kJ/mol, or 39%, in a few tests in MP2).", "thermal_terms": "Ideal gases at 1 bar, of rigid rotors with unscaled harmonic vibrations, each in one conformer. The entropy of modes under about 100 cm⁻¹ is damped by Grimme's formula. All the methods share these terms.", "rates": "Transition-state theory from the free reactants over each saddle, with Eckart's tunnelling. That is in series with their meeting, as hard spheres 5 Å across, and with the products' parting, by detailed balance with such a meeting (or for a single product, with its falling apart at kT/h). They're forward rates, in the limit of high pressure, with any complex in a steady state. An error of 10 kJ/mol changes one eightfold at 300 °C. The shared entropies' error can be tenfold too, and isn't in the spread."}, "known_errors": ["Against measurements on small molecules, ωB97M-V missed three of our five marks. Its reaction enthalpies are off by 7 kJ/mol on average (8%) in 27 cases with no transition metal, which passed, and by 20 (24%) in 14 with one, which missed. Its 16 rates of abstraction are off threefold on average, which passed. Its 12 other rates are off twentyfold, and their changes between like cases by 106%, which missed. The worst are its only two of transition metals: Ti(NMe2)4 with NH3 is ten million times too slow, for no known reason, and Fe(CO)4 with H2, which changes spin, 20,000 times too fast. Its 20 activation energies are off by 7 kJ/mol (42%), which missed. In that order CCSD(T), which lacks that Ti case, is off by 6%, 16%, elevenfold, eightfold and 21%. Four more cases have no calculated rate. Nearly all the rates are of silanes and germanes, and none is of Mo, W, Ru, Rh or Ir, nor of an exchange between centres, a silylation, an addition to an oxo or a transfer of O.", "In 47 random cases with a rate, most of them small, a separate search from other random starts gave one over ten times higher in 1 (2%), by 300,000 times, and over ten times lower in 2.", "DFT refines only the potential's lowest saddle for a stage, unless that fails. "], "molecules": {"CoCl2": {"spin": "quartet", "reacting_bonds": ["Co–Cl 2.09 Å, order 1.13"], "charges_e": ["Co +0.44"], "dipole_D": 0.0, "symmetry_number": 2}, "CH3": {"spin": "doublet", "dipole_D": 0.0, "symmetry_number": 6}, "CoCl": {"spin": "triplet", "charges_e": ["Co +0.31"], "dipole_D": 5.57, "symmetry_number": 1}, "CH3Cl": {"spin": "singlet", "reacting_bonds": ["C–Cl 1.77 Å, order 0.97"], "charges_e": ["C -0.08"], "dipole_D": 1.95, "symmetry_number": 3}}, "reaction_enthalpy_at_298_K_kJ_mol": {"ωB97M-V": 36.4, "PW6B95-D3(BJ)": 40.0, "PBE0-D3(BJ)": 50.0, "r²SCAN-D4": 75.4, "CCSD(T)": 71.3, "range": "39.0 kJ/mol, 71% of their mean size", "signs": "agree"}, "of_which_zero_point_kJ_mol": 18.2, "reaction_entropy_at_298_K_J_mol_K": -2.9, "ωB97M-V_reaction_free_energy_at_1_bar_kJ_mol": {"100 °C": 37.2, "200 °C": 37.3, "300 °C": 37.7, "400 °C": 38.2}, "paths": [{"whole_spin": "triplet", "tries": 396, "path": "The lowest found. A lower one may exist.", "stages": [{"saddle_between": "the reactants' complex and an intermediate with both the old and the new bonds, by descents in DFT", "imaginary_mode_cm-1": "562i", "enthalpy_over_the_free_reactants_at_298_K_kJ_mol": {"ωB97M-V": 8.6, "PW6B95-D3(BJ)": 2.3, "PBE0-D3(BJ)": 3.1, "r²SCAN-D4": -16.4, "CCSD(T)": -0.6, "range": "25.0 kJ/mol, of values near zero", "signs": "differ"}, "of_which_zero_point_kJ_mol": 13.1, "entropy_at_298_K_J_mol_K": -134.2, "parting": ["Co–Cl 2.22 Å, order 0.66"], "forming": ["C–Cl 2.07 Å, order 0.55"], "other_bonds_between_the_two": ["Co–C 1.99 Å, order 0.58", "Co–H 1.77 Å, order 0.24"], "charge_on_the_first_reactants_atoms_e": -0.19, "spin_on_them": 2.02, "structure_Å": "Co 0.00 0.00 0.00; Cl -1.11 1.56 -1.12; Cl 0.54 -1.08 1.76; C 0.26 0.26 -1.95; H 0.87 -0.58 -1.43; H 0.95 0.99 -2.37; H -0.39 -0.21 -2.71"}], "lowest_complexes_found": [{"what": "the reactants' complex", "enthalpy_over_the_free_reactants_at_298_K_kJ_mol": {"ωB97M-V": -92.3, "PW6B95-D3(BJ)": -104.0, "PBE0-D3(BJ)": -102.9, "r²SCAN-D4": -129.5, "range": "37.2 kJ/mol, 35% of their mean size", "signs": "agree"}, "entropy_at_298_K_J_mol_K": -125.0, "parting": ["Co–Cl 2.11 Å, order 1.00"], "forming": ["C–Cl 3.07 Å, order 0.05"], "other_bonds_between_the_two": ["Co–C 1.98 Å, order 0.83"], "charge_on_the_first_reactants_atoms_e": -0.12, "spin_on_them": 2.34}]}], "rates": {"°C": [100, 200, 300, 400], "log10_rate_constant_cm3_per_molecule_and_s": {"ωB97M-V": [-14.9, -14.3, -14.0, -13.8], "PW6B95-D3(BJ)": [-15.1, -14.0, -13.6, -13.3], "PBE0-D3(BJ)": [-16.5, -15.0, -14.1, -13.6], "r²SCAN-D4": [-20.1, -17.8, -16.3, -15.3], "CCSD(T)": [-19.5, -17.3, -15.9, -15.0], "range": [5.2, 3.8, 2.7, 2.0]}, "ωB97M-V_log10_chance_per_collision": [-5.7, -5.1, -4.9, -4.7], "ωB97M-V_limited_at_300_°C_by": "a saddle", "ωB97M-V_tunnelling_factor_at_the_highest_saddle": [1.0, 1.0, 1.0, 1.0]}, "doubts": ["Some of these results are doubtful; see the notes after them."], "notes_on_the_results": {"doubts": ["CCSD(T) is unsure for CoCl, whose T1 diagnostic is 0.055.", "A complex mixes spins (⟨S²⟩ is 2.25 in ωB97M-V, for 2), so one determinant describes it poorly, and nothing was projected out.", "In DFT the triplet path stops at an intermediate, and the rest of the way wasn't followed, so a higher saddle may have been missed."]}, "run_times": ["search over shapes, conformers and spins, with the learned potential OrbMol-v2, 4 runs (2 to 5 atoms): 10 to 14 s each on 4 vCPUs (AMD EPYC, Intel Xeon).", "ωB97X-D3(BJ) relaxations and vibrations, and single points in four functionals, in PySCF, 2 runs (2 to 3 atoms): 68 to 1,022 s each on 16 vCPUs (AMD EPYC).", "ωB97X-D3(BJ) relaxations and vibrations, and single points in four functionals, in PySCF, 2 runs (4 to 5 atoms): 17 to 38 s each on 4 vCPUs (AMD EPYC).", "search for a reaction's path, with the learned potential OrbMol-v2, 2 runs (7 atoms): 157 to 200 s each on 16 vCPUs (AMD EPYC).", "ωB97X-D3(BJ) saddle search and vibrations, and single points in four functionals, in PySCF (7 atoms): 1,446 s on 8 vCPUs (Intel Xeon).", "ωB97X-D3(BJ) relaxation of a complex, its vibrations, and single points in four functionals, in PySCF (7 atoms): 517 s on 8 vCPUs (AMD EPYC).", "CCSD(T) in a triple-zeta basis, and MP2 in that and a quadruple-zeta one, in PySCF (7 atoms): 1,443 s on 16 vCPUs (AMD EPYC).", "CCSD(T) in a triple-zeta basis, and MP2 in that and a quadruple-zeta one, in PySCF (3 atoms): 379 s on 8 vCPUs (AMD EPYC).", "CCSD(T) in a triple-zeta basis, and MP2 in that and a quadruple-zeta one, in PySCF, 3 runs (2 to 5 atoms): 11 to 326 s each on 4 vCPUs (AMD EPYC)."]}